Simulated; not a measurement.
{"property": "ideal tensile strength", "host": "Fe", "host_structure": "bcc", "load": "tension along [1 1 0]", "series": ["Ideal strengths of bcc Fe", "The ideal strength of bcc crystals in tension along [1 1 0]"], "definition": "The crystal is stretched along [1 1 0], which is z, with its atoms and the other five stresses relaxed. The x axis is along [0 0 1]. The ideal strength is the first peak of the true stress against the engineering strain, along a path that keeps the cell's periodicity and the symmetry that the load leaves. It is an upper bound for a crystal with no defects, and real ones usually fail far below it.", "method": "PBEsol, r²SCAN and RPBE each relaxed the crystal and followed its own path, in VASP 6.6.1 (a patched build), in a cell of 1 atom with 23,328 k-points and Methfessel–Paxton smearing of 0.16 eV. All values are from plane waves to 600 eV and the PAW dataset Fe_sv_GW. Stresses were corrected for the basis's Pulay stress. An optimiser of ours relaxed whatever the load's symmetry leaves free, until what was left should change the stress by about 1% or 0.02 GPa, though a point, even the peak, can be some 6% high where the crystal is about to give way. The highest point was then nudged, within that symmetry, and relaxed again more tightly. A fall of under 2% or 0.12 GPa isn't counted as a peak. The peak is the highest calculated point, so its strain can be off by half a step, and its stress can be about 2% low. The runs had collinear spin, from a ferromagnetic start. PBEsol's path was tested near its highest stress, and further back if it was unstable there. The test took the phonons by finite displacements (Phonopy), at the 16 wavevectors of a supercell of 16 atoms with 432 k-points, and long waves in every direction from the elastic constants under that stress. It misses instabilities at other wavevectors, and any that has healed by that strain. Wavevectors are in the conventional cell's reciprocal vectors. There is no spin–orbit coupling, zero-point motion or temperature.", "known_errors": "On the cases calculated so far, the main method missed its check against published measurements, most of them taken from abstracts or at second hand: the limit in tension should be at least the strength of the best whiskers, nanowires and sheets, and was 2.4 times that at the median of 31 axes. But it was over 10% below in 5, mostly fcc metals along [1 1 0], whose measurements are themselves doubtful. Over all, the order was right in 84% of the pairs whose measurements differ by over 30%. In a sample of cases, a finer k-mesh with less smearing moved most peaks by under 1%, but several metals' by up to 7%. Where a curve pauses, the mesh can also decide whether that pause counts as the first peak, and so change the value severalfold. Single points in a second code, our DFT code, on the same structures gave most peak stresses within 2%, and all over 1 GPa within 6%. A metal's first slope is less certain than its peak. r²SCAN overstates ferromagnetic metals' moments, so PBEsol is the main method here.", "doubts": ["Some of these results are doubtful; see the notes after them."], "peak_stress_GPa": {"PBEsol": 38.3, "r2SCAN": 36.4, "RPBE": 30.4}, "agreement": "The methods span 7.9 GPa, or 23% of their mean size.", "strain_at_the_peak_percent": {"PBEsol": 32.5, "r2SCAN": 32.5, "RPBE": 32.5}, "how_the_path_ends": {"PBEsol, r2SCAN and RPBE": "The stress passes through a smooth peak."}, "earlier_instability": "In PBEsol the path becomes unstable at about 14.7% strain and 29.8 GPa, which is 78% of its highest stress, by a long elastic wave that runs along about (1, 0, 0) in x, y and z and moves the atoms along (0, 0, 1). Beyond that the crystal would leave this path. It may fail there, or turn into a less symmetric form that carries more, which wasn't followed.", "peak_stress_over_modulus_under_this_load_PBEsol": 0.132, "unstrained_crystal": {"space_group": "Im-3m (229)", "conventional_cell_to_which_the_indices_refer": {"PBEsol": {"a_ang": 2.788}, "r2SCAN": {"a_ang": 2.862}, "RPBE": {"a_ang": 2.861}}, "modulus_under_this_load_from_the_elastic_constants_PBEsol_GPa": 291, "the_same_from_a_parabola_through_the_path's_first_three_points_PBEsol_GPa": 296, "structure_PBEsol": {"cell_ang": [[1.394, -1.971, 0.0], [1.394, 1.971, 0.0], [-1.394, 0.0, 1.971]], "atoms_ang": ["Fe 0.000 0.000 0.000"]}}, "path_PBEsol": {"columns": ["strain_percent", "stress_GPa", "energy_meV_per_atom", "volume_change_percent", "strain_along_x_percent", "strain_along_y_percent", "the_Fe–Fe_bond_that_stretches_most_ang", "moment_muB_per_cell"], "rows": ["0.0 | -0.01 | 0.0 | 0.0 | 0.0 | 0.0 | 2.415 | 2.1", "1.0 | 2.89 | 1.0 | 0.4 | -0.5 | -0.1 | 2.427 | 2.11", "2.5 | 7.01 | 6.1 | 1.2 | -1.1 | -0.2 | 2.446 | 2.12", "5.0 | 13.1 | 23.1 | 2.6 | -1.9 | -0.4 | 2.481 | 2.16", "7.5 | 18.2 | 48.9 | 4.1 | -2.6 | -0.5 | 2.517 | 2.2", "10.0 | 23.2 | 82.8 | 5.7 | -3.4 | -0.5 | 2.553 | 2.23", "12.5 | 27.1 | 123.9 | 7.4 | -4.1 | -0.4 | 2.589 | 2.26", "15.0 | 30.2 | 170.4 | 9.2 | -4.9 | -0.2 | 2.627 | 2.3", "17.5 | 32.2 | 220.6 | 11.1 | -5.6 | 0.2 | 2.664 | 2.35", "20.0 | 33.4 | 273.2 | 13.2 | -6.3 | 0.7 | 2.702 | 2.4", "22.5 | 34.8 | 327.6 | 15.0 | -7.1 | 1.0 | 2.74 | 2.43", "25.0 | 36.2 | 384.0 | 16.8 | -7.6 | 1.2 | 2.78 | 2.45", "27.5 | 37.4 | 442.3 | 18.9 | -8.0 | 1.3 | 2.822 | 2.47", "30.0 | 38.0 | 501.9 | 20.9 | -8.4 | 1.5 | 2.863 | 2.49", "32.5 | 38.3 | 562.1 | 22.9 | -8.8 | 1.7 | 2.905 | 2.51", "35.0 | 38.2 | 622.2 | 24.9 | -9.1 | 1.8 | 2.947 | 2.52", "37.5 | 37.7 | 681.8 | 27.0 | -9.4 | 2.0 | 2.99 | 2.54", "40.0 | 37.0 | 740.3 | 29.0 | -9.7 | 2.1 | 3.034 | 2.55"]}, "tests_of_stability_PBEsol": {"columns": ["strain_percent", "lowest_phonon", "stiffness_of_the_softest_long_wave_GPa"], "rows": ["10.0 | 3.96 THz at q = (0.5, 0.5, 0) | 22.6", "15.0 | 3.21 THz at q = (0.5, 0.5, 0) | -1.5", "17.5 | 2.86 THz at q = (0.5, 0.5, 0) | -3.3", "27.5 | 1.29i THz at q = (0.5, 0.5, 0.5) | -22.1"]}, "path_r2SCAN_strain_percent_and_stress_GPa": "0.0 -0.02; 1.0 1.91; 2.5 4.63; 5.0 7.81; 7.5 12.1; 10.0 16.9; 12.5 21.4; 15.0 25.4; 17.5 28.7; 20.0 31.3; 22.5 33.3; 25.0 34.7; 27.5 35.7; 30.0 36.2; 32.5 36.4; 35.0 36.2; 37.5 35.6", "path_RPBE_strain_percent_and_stress_GPa": "0.0 -0.02; 1.0 1.94; 2.5 4.5; 5.0 8.79; 7.5 12.5; 10.0 15.5; 12.5 18.1; 15.0 20.7; 17.5 23.3; 20.0 25.6; 22.5 27.4; 25.0 28.7; 27.5 29.7; 30.0 30.2; 32.5 30.4; 35.0 30.3; 37.5 29.9; 40.0 29.3", "at_the_highest_stress_PBEsol": {"space_group": "Fmmm (69)", "stresses_xx_yy_zz_yz_xz_xy_GPa_tension_positive": [0.0, 0.0, 38.3, 0.0, 0.0, 0.0], "bonds_in_the_cell_with_their_lengths_unstrained_and_here_ang": ["2 Fe–Fe: 2.41 to 2.91", "2 Fe–Fe: 2.79 to 3.29", "2 Fe–Fe: 2.41 to 2.37", "1 Fe–Fe: 2.79 to 2.54"], "structure": {"cell_ang": [[1.271, -2.005, 0.0], [1.271, 2.005, 0.0], [-1.271, 0.0, 2.612]], "atoms_ang": ["Fe 0.000 0.000 0.000"]}}, "notes_on_the_results": {"doubts": ["The functionals can differ widely in Fe. In tension along [1 0 0], PBEsol's peak is over 80% higher than r²SCAN's and RPBE's."]}, "run_times": ["PBEsol relaxation of the crystal, in VASP (1 atoms): 169 s on 16 vCPUs (AMD EPYC).", "PBEsol relaxations along the path, in VASP, 3 runs (1 atoms): 724 to 1,257 s each on 16 vCPUs (AMD EPYC).", "PBEsol phonons and stiffness of the unstrained crystal, in VASP (32 atoms): 4,763 s on 32 vCPUs (AMD EPYC).", "PBEsol phonons and stiffness of the strained crystal, in VASP, 4 runs (16 atoms): 2,614 to 4,158 s each on 32 vCPUs (AMD EPYC, Intel Xeon).", "r²SCAN relaxation of the crystal, in VASP (1 atoms): 167 s on 16 vCPUs (AMD EPYC).", "r²SCAN relaxations along the path, in VASP, 6 runs (1 atoms): 1,297 to 2,089 s each on 16 vCPUs (AMD EPYC, Intel Xeon).", "RPBE relaxation of the crystal, in VASP (1 atoms): 84 s on 16 vCPUs (AMD EPYC).", "RPBE relaxations along the path, in VASP, 3 runs (1 atoms): 1,278 to 1,645 s each on 16 vCPUs (AMD EPYC)."]}